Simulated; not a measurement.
{"series": "Adsorption of RuCp2 on bare HfO₂, beyond DFT", "what_changes": "its form and face", "about": "These values are gathered from the members' own records, and the series may have further members that aren't given here. A pair of members is compared in the methods that have both. The methods disagree on it if two put it in opposite orders, each by more than any stated margin, and it's otherwise too close to tell if one is within that margin. Signs are counted likewise. A percentage is null where the mean size is within the margin. Agreement between methods doesn't show that they're right.", "quantities": [{"quantity": "adsorption energy, in eV", "methods_and_checks": ["Plane-wave PAW DFT, with one adsorbate in a periodic slab's cell. A learned potential proposed the poses, r²SCAN+rVV10 relaxed the best, and the other functionals took its lowest structure, which they relaxed again on metals and left as it was elsewhere, so another form may be lower in them. Each value is for the lowest structure found in which the adsorbate stays whole, counted from the clean slab and the free adsorbate, and is negative for binding. A member that reacted in every start, or in effect in its lowest structure, is missing. Reactions weren't searched for and no barrier was calculated, so a member with no remark on a lower product may be only metastable too. Members can also differ in their cell, as each one's coverage shows, and unlike surfaces in their slab's thickness and in how fully they're ended. The methods beyond DFT are single points on r²SCAN+rVV10's structures. The RPA takes the whole slab and PBEsol's orbitals, and rSE adds renormalised single excitations. A CCSD(T)-corrected value is RPA+rSE's on the slab, or failing that r²SCAN+rVV10's, plus CCSD(T)'s difference from it on a capped cluster."], "members": [{"member": "bare monoclinic HfO₂(-111)", "note": "0.8 per nm²; C partly bonded to the surface's Hf at 3.06 Å; in r²SCAN+rVV10 its class is unchecked against measurements; in RPA+rSE its class is unchecked against measurements", "RPA+rSE": -0.94, "RPA": -0.73, "r²SCAN+rVV10": -0.94, "rev-vdW-DF2": -0.72, "RPBE-D3": -0.76, "HSE06-D3": -1.04, "ωB97M-V": -1.02}, {"member": "bare monoclinic HfO₂(001)", "note": "0.9 per nm²; C bonded to the surface's Hf at 2.59 Å, with 1 Hf–O bond of the slab opened; counted from a metastable form of the clean slab; in r²SCAN+rVV10 its class is unchecked against measurements; in RPA+rSE its class is unchecked against measurements", "RPA+rSE": -1.25, "RPA": -1.15, "r²SCAN+rVV10": -1.31, "rev-vdW-DF2": -0.96, "RPBE-D3": -0.89, "HSE06-D3": -1.43, "ωB97M-V": -1.26}], "agreement": {"margin": 0.05, "all methods": {"on_each_member's_sign": {"agree": 2, "disagree": 0}, "on_each_pair's_order": {"agree": 1, "disagree": 0}}, "RPA against RPA+rSE": {"on_each_member's_sign": {"agree": 2, "disagree": 0}, "on_each_pair's_order": {"agree": 1, "disagree": 0}, "mean_difference": 0.155, "mean_absolute_difference_as_percent_of_the_mean_size": 14.2, "mean_absolute_difference_in_changes_between_members_as_percent_of_their_mean_size": 35.5}, "r²SCAN+rVV10 against RPA+rSE": {"on_each_member's_sign": {"agree": 2, "disagree": 0}, "on_each_pair's_order": {"agree": 1, "disagree": 0}, "mean_difference": -0.03, "mean_absolute_difference_as_percent_of_the_mean_size": 2.7, "mean_absolute_difference_in_changes_between_members_as_percent_of_their_mean_size": 19.4}, "rev-vdW-DF2 against RPA+rSE": {"on_each_member's_sign": {"agree": 2, "disagree": 0}, "on_each_pair's_order": {"agree": 1, "disagree": 0}, "mean_difference": 0.255, "mean_absolute_difference_as_percent_of_the_mean_size": 23.3, "mean_absolute_difference_in_changes_between_members_as_percent_of_their_mean_size": 22.6}, "RPBE-D3 against RPA+rSE": {"on_each_member's_sign": {"agree": 2, "disagree": 0}, "on_each_pair's_order": {"agree": 1, "disagree": 0}, "mean_difference": 0.27, "mean_absolute_difference_as_percent_of_the_mean_size": 24.7, "mean_absolute_difference_in_changes_between_members_as_percent_of_their_mean_size": 58.1}, "HSE06-D3 against RPA+rSE": {"on_each_member's_sign": {"agree": 2, "disagree": 0}, "on_each_pair's_order": {"agree": 1, "disagree": 0}, "mean_difference": -0.14, "mean_absolute_difference_as_percent_of_the_mean_size": 12.8, "mean_absolute_difference_in_changes_between_members_as_percent_of_their_mean_size": 25.8}, "ωB97M-V against RPA+rSE": {"on_each_member's_sign": {"agree": 2, "disagree": 0}, "on_each_pair's_order": {"agree": 1, "disagree": 0}, "mean_difference": -0.045, "mean_absolute_difference_as_percent_of_the_mean_size": 4.1, "mean_absolute_difference_in_changes_between_members_as_percent_of_their_mean_size": 22.6}}}]}